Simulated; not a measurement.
{"formula": "LiAc2RuO6", "space_group": "P2_1/c", "property": "Bader charges", "method": {"name": "r²SCAN, with Bader's analysis of the density", "program": "our DFT code", "known_error": "In our tests on over 100 crystals, our DFT code's and VASP's mean charges of an element differed by 0.01 e in the median, and by about 0.3 e at most, in perchlorates, where our DFT code's match a calculation with all the electrons."}, "notes": ["A Bader charge is not an oxidation state: in a salt it's usually smaller, and in an alloy it also counts how the atoms share the space.", "Our own script averages the atoms' charges, and gives any maximum of the density on a bond between two like atoms of a non-metal or metalloid to those atoms.", "The values leave out spin–orbit coupling.", "The remaining notes are on the crystal's structure and ground state.", "The magnetic orders were compared without spin–orbit coupling, which is strong on Ru, and can change which is lowest.", "r²SCAN can choose the wrong magnetic order, or give one to a crystal that really has none."], "caution": "The crystal's structure or ground state is in some doubt; see the notes after the results.", "structure": {"cell": {"a": 5.678, "b": 5.602, "c": 9.76, "beta": 125.5}, "sites": [["Li", "2a", 0, 0, 0], ["Ac", "4e", 0.2517, 0.0091, 0.7494], ["Ru", "2d", 0.5, 0, 0.5], ["O", "4e", 0.2031, 0.0027, 0.2582], ["O", "4e", 0.2773, 0.7322, 0.0291], ["O", "4e", 0.2992, 0.2453, 0.0291]], "relaxed_in": "r²SCAN", "starting_structure": "a guess, made by putting other elements into another crystal's structure, and relaxing or resizing it with learned potentials"}, "values": {"mean_charges_e": {"Li": 0.9, "Ac": 2.29, "Ru": 2.05, "O": -1.26}, "mean_basin_volumes_Å3": {"Li": 2.8, "Ac": 20.1, "Ru": 9.3, "O": 12.3}}, "ground_state": {"method": "r²SCAN", "program": "our DFT code", "energy_above_hull_meV_per_atom": 0, "magnetic_order": "antiferromagnetic"}, "notes_on_the_results": {"notes": ["The remaining notes are on the crystal's structure and ground state.", "In its magnetic order, a distortion shifts atoms by up to 0.01 Å, which is averaged out in the structure that is given.", "Without a U, the gap in r²SCAN of a compound with moments on an open d shell can be several times too narrow."]}, "run_times": {"this_property": ["Our DFT code, r²SCAN single point with Bader charges (40 atoms, 96 k-points, spin-polarised): 2.4 min on 16 vCPUs (Intel Xeon)."]}}